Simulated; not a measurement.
{"series": "Adsorption of the compounds MMe3 on Si(111), with one H on each top Si atom", "what_changes": "the central atom M", "about": "These values are gathered from the members' own records, and the series may have further members that aren't given here. A pair of members is compared in the methods that have both. The methods disagree on it if two put it in opposite orders, each by more than any stated margin, and it's otherwise too close to tell if one is within that margin. Signs are counted likewise. A percentage is null where the mean size is within the margin. Agreement between methods doesn't show that they're right.", "quantities": [{"quantity": "adsorption energy, in eV", "methods_and_checks": ["Plane-wave PAW DFT, with one adsorbate in a periodic slab's cell. A learned potential proposed the poses, r²SCAN+rVV10 relaxed the best, and the other functionals took its lowest structure, which they relaxed again on metals and left as it was elsewhere, so another form may be lower in them. Each value is for the lowest structure found in which the adsorbate stays whole, counted from the clean slab and the free adsorbate, and is negative for binding. A member that reacted in every start, or in effect in its lowest structure, is missing. Reactions weren't searched for and no barrier was calculated, so a member with no remark on a lower product may be only metastable too. Members can also differ in their cell, as each one's coverage shows, and unlike surfaces in their slab's thickness and in how fully they're ended."], "members": [{"member": "BMe3", "note": "0.9 per nm²; no bond to the surface; its class is unchecked against measurements", "r²SCAN+rVV10": -0.25, "rev-vdW-DF2": -0.28, "RPBE-D3": -0.27, "HSE06-D3": -0.34, "ωB97M-V": -0.31}, {"member": "AlMe3", "note": "0.9 per nm²; Al partly bonded to the surface's H at 2.08 Å; counted from the monomer, though its vapour can be largely dimers; its class is unchecked against measurements", "r²SCAN+rVV10": -0.4, "rev-vdW-DF2": -0.42, "RPBE-D3": -0.41, "HSE06-D3": -0.55, "ωB97M-V": -0.45}, {"member": "GaMe3", "note": "0.9 per nm²; Ga partly bonded to the surface's H at 2.17 Å; its class is unchecked against measurements", "r²SCAN+rVV10": -0.37, "rev-vdW-DF2": -0.38, "RPBE-D3": -0.36, "HSE06-D3": -0.5, "ωB97M-V": -0.4}, {"member": "InMe3", "note": "0.9 per nm²; In partly bonded to the surface's H at 2.31 Å; its class is unchecked against measurements", "r²SCAN+rVV10": -0.4, "rev-vdW-DF2": -0.4, "RPBE-D3": -0.39, "HSE06-D3": -0.55, "ωB97M-V": -0.44}], "agreement": {"margin": 0.05, "all methods": {"on_each_member's_sign": {"agree": 4, "disagree": 0}, "on_each_pair's_order": {"agree": 3, "disagree": 0, "too_close_to_tell": 3}}, "rev-vdW-DF2 against r²SCAN+rVV10": {"on_each_member's_sign": {"agree": 4, "disagree": 0}, "on_each_pair's_order": {"agree": 3, "disagree": 0, "too_close_to_tell": 3}, "mean_difference": -0.015, "mean_absolute_difference_as_percent_of_the_mean_size": 4.2, "mean_absolute_difference_in_changes_between_members_as_percent_of_their_mean_size": 20.8}, "RPBE-D3 against r²SCAN+rVV10": {"on_each_member's_sign": {"agree": 4, "disagree": 0}, "on_each_pair's_order": {"agree": 3, "disagree": 0, "too_close_to_tell": 3}, "mean_difference": -0.0025, "mean_absolute_difference_as_percent_of_the_mean_size": 3.5, "mean_absolute_difference_in_changes_between_members_as_percent_of_their_mean_size": 22.9}, "HSE06-D3 against r²SCAN+rVV10": {"on_each_member's_sign": {"agree": 4, "disagree": 0}, "on_each_pair's_order": {"agree": 3, "disagree": 0, "too_close_to_tell": 3}, "mean_difference": -0.13, "mean_absolute_difference_as_percent_of_the_mean_size": 36.6, "mean_absolute_difference_in_changes_between_members_as_percent_of_their_mean_size": 41.7}, "ωB97M-V against r²SCAN+rVV10": {"on_each_member's_sign": {"agree": 4, "disagree": 0}, "on_each_pair's_order": {"agree": 3, "disagree": 0, "too_close_to_tell": 3}, "mean_difference": -0.045, "mean_absolute_difference_as_percent_of_the_mean_size": 12.7, "mean_absolute_difference_in_changes_between_members_as_percent_of_their_mean_size": 20.8}}}]}